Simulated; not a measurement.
{"material": "P4₂/mnm TiO₂(100) on R-3m Ba₂PCl(10-14)", "family": "junctions of semiconductors and insulators", "design": {"substrate": "Ba2PCl", "film": "TiO2", "fit": 1}, "method": "One abrupt interface between two stoichiometric slabs in vacuum, at 0 K, with the film strained to the substrate. Indices are on the axes of each space group's standard setting. Each crystal was relaxed beforehand in r²SCAN+rVV10 in VASP. The learned potential PET-MAD ranked its faces and endings, and with D3 chose the arrangement, and but for magnetic metals and some other magnets set the film's thinning and inner displacements and each slab's far face, which DFT holds as they are. r²SCAN+rVV10 in our DFT code (PAW, 480 eV, dipole correction) relaxed up to 6 Å on each side of the interface, and the same atoms of each slab alone, for up to three pairs of endings. The values are those of the pair with the highest work of separation less the cost of its two cuts, which is the potential's less what the bare slabs gain in DFT. Band edges are those of the unstrained bulk crystals in HSE06, plus any spin–orbit shift from r²SCAN in VASP, lined up by the atoms' potentials in each slab's middle, and followed to the interface along any field there.", "check_against_measurements": {"summary": "The valence offsets were compared with published measurements on 103 pairs, whatever face was measured, and the conduction offsets on 40, many of them derived from measured gaps. They were 0.91 and 0.93 eV off (root mean square). Half of the valence offsets were within 0.38 eV, but 19 missed by over 1 eV, and the worst by 3.9 eV. Sorted afterwards, those with a face that is said to be made neutral by a partly filled plane, or with a warning of a field, did no better than predicting no change, and those with a gap of over 6 eV were about 1.2 eV off. The work and the dipole are unchecked. About a fifth of the library was added after this comparison: most of its magnets, ordered alloys and semimetals, every crystal of over 24 atoms, and those with Pr, Nd or a noble gas.", "properties": {"valence offset": {"bar": "missed, with a mean error in a change of 0.92 eV, against a bar of 0.35 and 1.76 for predicting no change", "least_change_taken_as_resolved": "0.95 eV"}, "conduction offset": {"bar": "missed, with a mean error in a change of 0.70 eV, against a bar of 0.35 and 1.42 for predicting no change", "least_change_taken_as_resolved": "0.95 eV"}}}, "known_limit": "Our DFT code often warns that a k-mesh, which is shifted off Γ, lacks the crystal's symmetry. For 107 bulk crystals with that warning, the HSE06 gaps were within 0.1 eV of VASP's. Its effect on the slabs is untested.", "warnings": ["Nothing tests how far the two crystals would react in time, or whether this interface could be grown. Other faces, endings or oxygen contents can give very different values."], "substrate": {"formula": "Ba2PCl", "space_group": "R-3m", "lattice_lengths_A": [4.645, 4.645, 22.327], "face": "(10-14)", "cells_in_the_ending": 1, "outer_planes_before_relaxing": "Ba₂PCl, Ba₂PCl at 3.4 Å", "on_the_relaxed_bare_face": "each element's outermost atom lies at a depth of 0.0 Å for Ba, 0.1 Å for Cl and 0.1 Å for P", "hse06_gap_eV": 1.82, "r2scan_rvv10_gap_without_spin_orbit_coupling_eV": 1.33, "spin_orbit_coupling_included": true, "bare_ionisation_energy_eV": 3.66, "bare_electron_affinity_eV": 1.84}, "film": {"formula": "TiO2", "space_group": "P4_2/mnm", "lattice_lengths_A": [4.587, 4.587, 2.957], "face": "(100)", "cells_in_the_ending": 1, "outer_planes_before_relaxing": "O, Ti at 0.9 Å, O at 1.8 Å, O at 2.3 Å", "on_the_relaxed_bare_face": "each element's outermost atom lies at a depth of 0.0 Å for O and 0.9 Å for Ti", "note": "The lattice lengths are the unstrained crystal's, and the bare levels the strained film's.", "hse06_gap_eV": 3.37, "r2scan_rvv10_gap_without_spin_orbit_coupling_eV": 2.21, "spin_orbit_coupling_included": false, "bare_ionisation_energy_eV": 8.31, "bare_electron_affinity_eV": 4.94}, "fit": "3 cells of TiO₂(100) on 1 of Ba₂PCl(10-14), with [010] along [1-210], in 42.6 Å² and 100 atoms; the film is strained by +3.4% and +1.2% in the plane and −2.6% along its normal", "values": {"valence_offset_eV": -1.98, "conduction_offset_eV": -0.42, "work_of_separation_J_per_m2": 1.01, "shortest_distance_across_A": 2.43, "interface_dipole_eV": 2.67, "alignment": "staggered (type II), with the lower conduction edge in TiO₂ and the higher valence edge in Ba₂PCl"}, "standard_errors": {}, "definitions": {"valence_offset_eV": "The film's valence edge less the substrate's.", "conduction_offset_eV": "The film's conduction edge less the substrate's.", "work_of_separation_J_per_m2": "The energy to part the interface into two relaxed slabs, with the film still strained.", "shortest_distance_across_A": "The shortest distance between an atom of the substrate and one of the film.", "interface_dipole_eV": "How far joining raises the film's levels against the substrate's, from where a common vacuum level puts them."}, "search": ["the learned potential PET-MAD, with D3's dispersion, relaxed 32 placings, and has a work of separation of 1.06 J/m² for this one", "Ba₂PCl ends, before relaxing and in one cell of its face, in Ba₂PCl, Ba₂PCl at 3.4 Å", "TiO₂ ends, before relaxing and in one cell of its face, in O, Ti at 0.9 Å, O at 1.8 Å, O at 2.3 Å"], "other_endings": [], "bonding": "shortest distance across 2.43 Å (O–Ba, the film's atom first); contacts within 1.17 times their covalent radii and 0.7 Å of both atoms' shortest: O–Ba 7.0 per nm² at 2.43–2.85 Å, Ti–P 2.3 per nm² at 2.45 Å", "structure": {"cell_A": [[4.645, 0.0, 0.0], [0.0, 9.173, 0.0], [0.0, 0.0, 53.76]], "symbols": "Ba P Cl Ba Ba P Cl Ba Ba P Cl Ba Ba P Cl Ba Ba P Cl Ba Ba P Cl Ba Ba P Cl Ba O Ti O O Ti O O Ti O O Ti O O Ti O O Ti O O Ti O O Ti O O Ti O O Ti O O Ti O O Ti O O Ti O O Ti O O Ti O O Ti O O Ti O O Ti O O Ti O O Ti O O Ti O O Ti O O Ti O O Ti O", "substrate_atoms": 28, "positions_from_the_learned_potential_A": [[2.32, 2.25, 7.15], [4.64, 4.26, 7.27], [0.0, 8.94, 7.26], [2.32, 6.43, 7.33], [4.64, 4.47, 10.37], [2.32, 6.61, 10.46], [2.32, 2.02, 10.42], [0.0, 8.75, 10.57], [2.32, 6.79, 13.63], [0.0, 8.94, 13.74], [0.0, 4.35, 13.74], [2.32, 1.92, 13.84], [0.0, 9.14, 16.9], [2.32, 2.12, 17.0], [2.32, 6.71, 17.0], [4.64, 4.27, 17.1], [2.32, 2.32, 20.16], [0.0, 4.47, 20.26], [0.0, 9.06, 20.26], [2.32, 6.62, 20.36], [4.64, 4.64, 23.38], [2.33, 6.79, 23.52], [2.34, 2.1, 23.57], [4.64, 8.86, 23.93], [2.23, 6.59, 26.86], [0.03, 8.89, 27.17], [0.1, 4.2, 26.39], [2.36, 2.03, 27.14], [0.88, 8.51, 46.61], [1.34, 0.86, 45.66], [2.54, 8.52, 44.85], [0.1, 0.87, 44.35], [3.72, 8.51, 43.45], [2.95, 0.87, 42.56], [0.64, 8.51, 42.12], [1.45, 0.87, 41.21], [2.32, 8.52, 40.31], [0.0, 0.87, 39.87], [3.77, 8.51, 38.97], [2.89, 0.86, 38.07], [0.57, 8.51, 37.64], [1.45, 0.87, 36.74], [2.32, 8.52, 35.84], [0.0, 0.87, 35.4], [3.77, 8.51, 34.5], [2.9, 0.86, 33.6], [0.58, 8.52, 33.06], [1.54, 0.74, 32.18], [2.44, 8.51, 31.35], [0.29, 0.88, 30.66], [3.92, 8.65, 29.56], [2.93, 1.01, 29.28], [0.88, 2.4, 46.61], [1.34, 3.92, 45.66], [2.54, 2.4, 44.85], [0.1, 3.93, 44.35], [3.72, 2.4, 43.45], [2.95, 3.93, 42.56], [0.64, 2.4, 42.12], [1.45, 3.92, 41.21], [2.32, 2.4, 40.31], [0.0, 3.93, 39.87], [3.77, 2.39, 38.97], [2.89, 3.92, 38.07], [0.57, 2.39, 37.64], [1.45, 3.92, 36.74], [2.32, 2.4, 35.84], [0.0, 3.93, 35.4], [3.77, 2.39, 34.5], [2.89, 3.93, 33.63], [0.52, 2.38, 33.1], [1.36, 3.92, 32.45], [2.46, 2.44, 31.51], [0.27, 3.95, 30.85], [3.76, 2.45, 30.31], [3.2, 3.85, 29.12], [0.88, 5.45, 46.61], [1.34, 6.98, 45.66], [2.54, 5.46, 44.85], [0.1, 6.98, 44.35], [3.72, 5.46, 43.45], [2.95, 6.99, 42.56], [0.64, 5.46, 42.12], [1.45, 6.98, 41.21], [2.32, 5.46, 40.31], [0.0, 6.98, 39.87], [3.77, 5.45, 38.97], [2.89, 6.98, 38.07], [0.57, 5.45, 37.64], [1.45, 6.98, 36.74], [2.32, 5.46, 35.84], [0.0, 6.98, 35.4], [3.77, 5.45, 34.5], [2.93, 6.99, 33.6], [0.58, 5.47, 33.13], [1.49, 7.05, 32.15], [2.48, 5.43, 31.43], [0.32, 6.9, 30.72], [3.72, 5.44, 30.18], [3.14, 6.9, 29.13]], "relaxed_positions_A": [[2.32, 2.25, 7.15], [4.64, 4.26, 7.27], [0.0, 8.94, 7.26], [2.32, 6.43, 7.33], [4.64, 4.47, 10.37], [2.32, 6.61, 10.46], [2.32, 2.02, 10.42], [0.0, 8.75, 10.57], [2.32, 6.79, 13.63], [0.0, 8.94, 13.74], [0.0, 4.35, 13.74], [2.32, 1.92, 13.84], [0.0, 9.14, 16.9], [2.32, 2.12, 17.0], [2.32, 6.71, 17.0], [4.64, 4.27, 17.1], [2.32, 2.32, 20.16], [0.0, 4.47, 20.26], [0.0, 9.06, 20.26], [2.32, 6.62, 20.36], [4.67, 4.61, 23.36], [2.36, 6.8, 23.55], [2.37, 2.1, 23.64], [4.67, 8.86, 23.86], [2.33, 6.51, 26.79], [0.07, 8.82, 27.19], [0.14, 4.17, 26.41], [2.39, 2.02, 27.11], [0.85, 8.54, 46.6], [1.31, 0.89, 45.65], [2.51, 8.55, 44.84], [0.07, 0.9, 44.34], [3.69, 8.54, 43.44], [2.92, 0.9, 42.55], [0.61, 8.54, 42.1], [1.42, 0.89, 41.2], [2.29, 8.54, 40.3], [-0.03, 0.9, 39.86], [3.74, 8.54, 38.96], [2.86, 0.89, 38.06], [0.54, 8.53, 37.63], [1.42, 0.89, 36.73], [2.29, 8.54, 35.83], [-0.03, 0.9, 35.39], [3.74, 8.54, 34.49], [2.87, 0.89, 33.61], [0.54, 8.54, 33.07], [1.5, 0.77, 32.16], [2.4, 8.53, 31.38], [0.28, 0.92, 30.67], [3.95, 8.62, 29.51], [2.95, 1.02, 29.25], [0.85, 2.42, 46.6], [1.31, 3.95, 45.65], [2.51, 2.43, 44.84], [0.07, 3.95, 44.34], [3.69, 2.43, 43.44], [2.92, 3.96, 42.55], [0.61, 2.43, 42.1], [1.42, 3.95, 41.2], [2.29, 2.43, 40.3], [-0.03, 3.95, 39.86], [3.74, 2.42, 38.96], [2.86, 3.95, 38.06], [0.54, 2.42, 37.63], [1.42, 3.95, 36.73], [2.29, 2.43, 35.83], [-0.03, 3.95, 35.39], [3.74, 2.42, 34.49], [2.86, 3.96, 33.63], [0.5, 2.42, 33.11], [1.33, 3.94, 32.42], [2.43, 2.46, 31.5], [0.22, 3.97, 30.86], [3.72, 2.46, 30.28], [3.16, 3.89, 29.11], [0.85, 5.48, 46.6], [1.31, 7.0, 45.65], [2.51, 5.49, 44.84], [0.07, 7.01, 44.34], [3.69, 5.48, 43.44], [2.92, 7.01, 42.55], [0.61, 5.48, 42.1], [1.42, 7.01, 41.2], [2.29, 5.49, 40.3], [-0.03, 7.01, 39.86], [3.74, 5.48, 38.96], [2.86, 7.0, 38.06], [0.54, 5.48, 37.63], [1.42, 7.01, 36.73], [2.29, 5.49, 35.83], [-0.03, 7.01, 35.39], [3.74, 5.48, 34.49], [2.89, 7.01, 33.61], [0.54, 5.5, 33.13], [1.45, 7.08, 32.14], [2.44, 5.46, 31.42], [0.27, 6.96, 30.69], [3.68, 5.47, 30.16], [3.08, 6.93, 29.12]], "largest_force_eV_per_A": 0.025}, "run_times": ["structure search with the learned potential PET-MAD and D3 (100 atoms): 274 s on 16 vCPUs (AMD EPYC).", "r²SCAN+rVV10 potentials and edges of a bulk crystal in our DFT code, 2 runs (4 to 6 atoms): 4 to 6 s each on 16 vCPUs (AMD EPYC).", "HSE06 band edges of a bulk crystal in our DFT code, 2 runs (4 to 6 atoms): 6 to 13 s each on 16 vCPUs (AMD EPYC, Intel Xeon).", "r²SCAN+rVV10 relaxation of a slab in our DFT code, 3 runs (28 to 100 atoms): 26 to 193 s each on 16 vCPUs (AMD EPYC).", "r²SCAN+rVV10 single point of a slab in our DFT code, 3 runs (28 to 100 atoms): 14 to 149 s each on 16 vCPUs (AMD EPYC, Intel Xeon)."]}